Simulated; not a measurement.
{"formula": "NaGaCl3", "space_group": "P2_1/m", "property": "Bader charges", "method": {"name": "r²SCAN+rVV10, with Bader's analysis of the density", "program": "our DFT code", "known_error": "In our tests on over 100 crystals, our DFT code's and VASP's mean charges of an element differed by 0.01 e in the median, and by about 0.3 e at most, in perchlorates, where our DFT code's match a calculation with all the electrons."}, "notes": ["A Bader charge is not an oxidation state: in a salt it's usually smaller, and in an alloy it also counts how the atoms share the space.", "Our own script averages the atoms' charges, and gives any maximum of the density on a bond between two like atoms of a non-metal or metalloid to those atoms.", "The remaining notes are on the crystal's structure and ground state.", "The gap of a halide in r²SCAN+rVV10 is typically 25 to 35% too narrow, by our tests."], "caution": "The crystal's structure or ground state is in some doubt; see the notes after the results.", "structure": {"cell": {"a": 6.214, "b": 10.373, "c": 7.995, "beta": 91.28}, "sites": [["Na", "2a", 0, 0, 0], ["Na", "2d", 0.5, 0, 0.5], ["Ga", "2e", 0.0296, 0.25, 0.5417], ["Ga", "2e", 0.155, 0.25, 0.26], ["Cl", "2e", 0.6725, 0.25, 0.5754], ["Cl", "2e", 0.8841, 0.25, 0.0685], ["Cl", "4f", 0.1512, 0.0775, 0.6868], ["Cl", "4f", 0.3553, 0.081, 0.185]], "relaxed_in": "r²SCAN+rVV10", "starting_structure": "a guess, made by putting other elements into another crystal's structure, and relaxing or resizing it with learned potentials"}, "values": {"mean_charges_e": {"Na": 0.89, "Ga": 1.14, "Cl": -0.68}, "mean_basin_volumes_Å3": {"Na": 9.3, "Ga": 14.7, "Cl": 33.8}}, "ground_state": {"method": "r²SCAN+rVV10", "program": "our DFT code", "energy_above_hull_meV_per_atom": 0, "magnetic_order": "none"}, "notes_on_the_results": {"notes": ["The basins leave out 3% of the cell, where the density is under 0.001 electrons per bohr³.", "The remaining notes are on the crystal's structure and ground state.", "Learned potentials relaxed some other structures of this formula and put them higher, and DFT didn't calculate them, so one may still be lower."]}, "run_times": {"this_property": ["Our DFT code, r²SCAN+rVV10 single point with Bader charges (20 atoms, 72 k-points): 26 s on 16 vCPUs (Intel Xeon)."]}}